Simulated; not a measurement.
{"series": "Adsorption of MoO2Cl2 on AlN(10-10)", "what_changes": "how the surface is ended", "about": "These values are gathered from the members' own records, and the series may have further members that aren't given here. A pair of members is compared in the methods that have both. The methods disagree on it if two put it in opposite orders, each by more than any stated margin, and it's otherwise too close to tell if one is within that margin. Signs are counted likewise. A percentage is null where the mean size is within the margin. Agreement between methods doesn't show that they're right.", "quantities": [{"quantity": "adsorption energy, in eV", "methods_and_checks": ["Plane-wave PAW DFT, with one adsorbate in a periodic slab's cell. A learned potential proposed the poses, r²SCAN+rVV10 relaxed the best, and the other functionals took its lowest structure, which they relaxed again on metals and left as it was elsewhere, so another form may be lower in them. Each value is for the lowest structure found in which the adsorbate stays whole, counted from the clean slab and the free adsorbate, and is negative for binding. A member that reacted in every start, or in effect in its lowest structure, is missing. Reactions weren't searched for and no barrier was calculated, so a member with no remark on a lower product may be only metastable too. Members can also differ in their cell, as each one's coverage shows, and unlike surfaces in their slab's thickness and in how fully they're ended."], "members": [{"member": "bare AlN(10-10)", "note": "1.1 per nm²; Mo bonded to the surface's N at 1.94 Å, with 1 Mo–Cl bond much stretched; the search also met a lower product of a reaction, at -4.87 eV in r²SCAN+rVV10; its class is unchecked against measurements; its own record has a doubt", "r²SCAN+rVV10": -4.54, "rev-vdW-DF2": -4.11, "RPBE-D3": -4.23, "HSE06-D3": -4.84, "ωB97M-V": -4.51}, {"member": "AlN(10-10), with one F on each top Al and one H on each top N", "note": "1.1 per nm²; Mo bonded to the surface's F at 2.43 Å, hydrogen-bonded; its class is unchecked against measurements", "r²SCAN+rVV10": -0.89, "rev-vdW-DF2": -0.61, "RPBE-D3": -0.64, "HSE06-D3": -0.99, "ωB97M-V": -0.97}, {"member": "AlN(10-10), with one NH₂ on each top Al and one H on each top N", "note": "1.1 per nm²; Mo bonded to the surface's N at 2.22 Å, hydrogen-bonded; its class is unchecked against measurements", "r²SCAN+rVV10": -1.63, "rev-vdW-DF2": -1.36, "RPBE-D3": -1.5, "HSE06-D3": -1.83, "ωB97M-V": -1.68}, {"member": "AlN(10-10), with one OH on each top Al and one H on each top N", "note": "1.1 per nm²; Mo bonded to the surface's O at 2.32 Å, hydrogen-bonded; counted from a metastable form of the clean slab; its class is unchecked against measurements", "r²SCAN+rVV10": -1.59, "rev-vdW-DF2": -1.28, "RPBE-D3": -1.26, "HSE06-D3": -1.73, "ωB97M-V": -1.72}], "agreement": {"margin": 0.05, "all methods": {"on_each_member's_sign": {"agree": 4, "disagree": 0}, "on_each_pair's_order": {"agree": 5, "disagree": 0, "too_close_to_tell": 1}}, "rev-vdW-DF2 against r²SCAN+rVV10": {"on_each_member's_sign": {"agree": 4, "disagree": 0}, "on_each_pair's_order": {"agree": 5, "disagree": 0, "too_close_to_tell": 1}, "mean_difference": 0.322, "mean_absolute_difference_as_percent_of_the_mean_size": 14.9, "mean_absolute_difference_in_changes_between_members_as_percent_of_their_mean_size": 4.6}, "RPBE-D3 against r²SCAN+rVV10": {"on_each_member's_sign": {"agree": 4, "disagree": 0}, "on_each_pair's_order": {"agree": 5, "disagree": 0, "too_close_to_tell": 1}, "mean_difference": 0.255, "mean_absolute_difference_as_percent_of_the_mean_size": 11.8, "mean_absolute_difference_in_changes_between_members_as_percent_of_their_mean_size": 6.0}, "HSE06-D3 against r²SCAN+rVV10": {"on_each_member's_sign": {"agree": 4, "disagree": 0}, "on_each_pair's_order": {"agree": 5, "disagree": 0, "too_close_to_tell": 1}, "mean_difference": -0.185, "mean_absolute_difference_as_percent_of_the_mean_size": 8.6, "mean_absolute_difference_in_changes_between_members_as_percent_of_their_mean_size": 6.0}, "ωB97M-V against r²SCAN+rVV10": {"on_each_member's_sign": {"agree": 4, "disagree": 0}, "on_each_pair's_order": {"agree": 5, "disagree": 0, "too_close_to_tell": 1}, "mean_difference": -0.0575, "mean_absolute_difference_as_percent_of_the_mean_size": 3.4, "mean_absolute_difference_in_changes_between_members_as_percent_of_their_mean_size": 4.6}}}]}